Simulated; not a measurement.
{"formula": "Hf3Si", "space_group": "I4/mmm", "property": "Bader charges", "method": {"name": "r²SCAN, with Bader's analysis of the density", "program": "our DFT code", "known_error": "In our tests on over 100 crystals, our DFT code's and VASP's mean charges of an element differed by 0.01 e in the median, and by about 0.3 e at most, in perchlorates, where our DFT code's match a calculation with all the electrons."}, "notes": ["Sites are numbered by element in the order of the structure's list, and are given only where an element's atoms differ by 0.05 e or more.", "A Bader charge is not an oxidation state: in a salt it's usually smaller, and in an alloy it also counts how the atoms share the space.", "Our own script averages the atoms' charges, and gives any maximum of the density on a bond between two like atoms of a non-metal or metalloid to those atoms.", "Electrons between the atoms, as in an electride, count as an atom's unless the density has a maximum there.", "The values leave out spin–orbit coupling."], "caution": "The crystal's structure or ground state is in some doubt; see the notes after the results.", "values": {"mean_charges_e": {"Hf": 0.55, "Si": -1.66}, "charges_of_unlike_sites_e": {"Hf1": 0.64, "Hf2": 0.51}, "mean_basin_volumes_Å3": {"Hf": 18.1, "Si": 24.1}}, "structure": {"cell": {"a": 4.135, "c": 9.158}, "sites": [["Hf", "2a", 0, 0, 0], ["Hf", "4d", 0, 0.5, 0.25], ["Si", "2b", 0, 0, 0.5]], "relaxed_in": "r²SCAN", "starting_structure": "a guess, made by putting other elements into a known structure and scaling its cell"}, "ground_state": {"method": "r²SCAN", "program": "our DFT code", "energy_above_hull_meV_per_atom": 323, "magnetic_order": "none"}, "notes_on_the_results": {"notes": ["The remaining notes are on the crystal's structure and ground state.", "Another structure of this formula, one built by analogy with a form of Hf₃Ge, in space group P4_2/n, lies 284 meV per atom below the crystal."]}, "run_times": {"this_property": ["Our DFT code, r²SCAN single point with Bader charges (4 atoms, 3,200 k-points): 28 s on 4 vCPUs (AMD EPYC)."]}}